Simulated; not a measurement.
{"series": "Thermal ALD from Co(iPr-amd)2 and SiH4", "what_changes": "the film or its face", "about": "These values are gathered from the members' own records, and the series may have further members that aren't given here. A pair of members is compared in the methods that have both. The methods disagree on it if two put it in opposite orders, each by more than any stated margin, and it's otherwise too close to tell if one is within that margin. Signs are counted likewise. A percentage is null where the mean size is within the margin. Agreement between methods doesn't show that they're right.", "quantities": [{"quantity": "the lowest temperature at which the precursor by itself goes on depositing its metal, or a carbide, nitride, oxide or phosphide of it, in K", "methods_and_checks": ["Our own mean-field simulations of thermal ALD on one face of the film, every 25 °C from 50 to 650 °C, with rate constants from plane-wave DFT: rev-vdW-DF2's structures and vibrations, and each functional's single points. Doses are 10 Pa of the precursor for 2 s and 100 Pa of each co-reactant for 10 s. optB88-vdW is close kin to rev-vdW-DF2, and RPBE has no dispersion, which can give a molecule a false barrier to landing. The model has only the film's own surface and buries free carbon only where a quantity says so, so it can miss the decomposition that ends a real window. It assumes that by-products never return, so that an uphill cycle can run, that a dose of Si or B limits itself, and that just one layer of a compound film can react in a cycle, and mixes freely. It also assumes that H and a co-reactant's own species don't crowd the precursor's, though in DFT's layers they do. Many windows rest on that, so a note gives rev-vdW-DF2's value with shared crowding where it differs. Each cycle has its own list of steps, whose choice can change a carbon-bearing precursor's growth hundreds of times, and decide whether there is any. A full layer can jam, since a step's products need their whole size in it, which can give a false lack of growth. Growth can be very sensitive to those sizes: making one residue 7% smaller cut one cycle's a hundredfold, and giving fragments that differ only in H their own sizes, in place of one, moved some onsets by over 200 K, in several functionals alike. Growth counts as the film's where it's near its composition, the precursor doesn't go on depositing with its residues, and no one foreign solid stays favoured, with over one atom a nm² of its foreign elements on the face, through all the doses (in unlimited growth, the precursor's) of the last cycle, or of most of the last ones where they swing. One usually is after some dose, so a real film may be impure. Growth doesn't count as self-limited where a longer dose of the precursor, or of a co-reactant with Al or Zn, was found to raise the deposit steeply, to several layers. All four functionals put every checked deposition from a halide, a carbonyl or RuO4 too far uphill, by about half of its enthalpy's mean size, so a lack of growth, or etching, may be false even where they agree. This model missed our pass mark against published processes (70% of each outcome right, and temperatures within 50 K, better than guessing their median and 75% in order). So did an earlier version, whose cases guided its changes. It ran at its own doses, on flat faces, and is fitted to no case, but wasn't built blind to any. Growth counted, self-limited or not, at any temperature that the paper tried, unless one foreign solid stayed favoured. The figures are rev-vdW-DF2's. Its new cases are too few for a pass. Of 6 processes that grew the metal, it grew it in 3, but all of those are just old cases with one more dose. In 6 that grew an oxide or a nitride, it grew no metal, but nothing else either. For 7 precursors, its temperatures of decomposition were a mean 219 K from the published ones (42% of the absolute temperature; +162 K with its sign), or 120 K (23%; +40 K) if their carbon can become graphite, against 85 K for guessing their median. Many of the published ones are only upper bounds, and one is disputed. On the old cases, which are no test of the changes, it grew the metal in 19 of the 24 that did (RPBE in 4, and rev-vdW-DF2 in 2 if every adsorbate crowds every other), and wrongly in 3 of the 11 that didn't. It was off by 78 K (16%; +58 K) in 18 lowest reported temperatures of growth, against 47 K for guessing, and by 267 K (50%; +255 K) in 8 of decomposition, or 126 K (24%; +37 K) with graphite, against 86 K. Temperatures outside 50 to 650 °C count as those ends, and without graphite 9 of the 15 precursors didn't decompose below 650 °C. Most of the processes that grew the metal burn the ligands of Ru, Rh or Ir, and none confirms the model's growth from a chloride, or of a silicide or an aluminide. The model also missed our pass mark on published processes for Co, Cu, Ni, Pt, W and four nitrides, with no silicide or aluminide among them. They were listed beforehand, but the model was then changed after runs on closely related cycles, and a few weren't calculated. In rev-vdW-DF2 it grew the metal in 13 of 15 that did (7 if every adsorbate crowds every other, and 4 in RPBE), though two of those were only a Cu precursor's own decomposition. The count stayed at 13 until more of nitrogen's steps were added, which made it 14, but that came after these results had been seen, so the gain is no test. It grew the metal in just 2 of 12 more that had been set aside as poorer tests. It grew a conducting nitride in 2 of 10 that did, and only from 450 °C. Of 28 that gave an oxide, another nitride or nothing, it wrongly grew the conductor in 11 (4 with that crowding), and nothing in 14. With O₂ or O₃ as the only co-reactant, all 12 processes of Co, Cu, Ni and W really gave oxides, but it gave the metal in 7. It was off by a mean 122 K (23% of the absolute temperature; +89 K with its sign) in 11 lowest reported temperatures of growth, most of all on the nitrides, against 79 K for guessing their median. In 11 temperatures of decomposition, many only bounds and none on Cu or Ni, it was off by 264 K (51%; +264 K), or 135 K (26%; +84 K) with graphite, against 66 K. Those figures count as 650 °C the 2 that didn't grow below that, and the 7 that didn't decompose (1 with graphite)."], "members": [{"member": "Co(0001)", "note": "No temperature can be given in rev-vdW-DF2, r²SCAN+rVV10, optB88-vdW and RPBE. As the precursor lands, a ligand already lets go of much of its hold on the metal, so its binding includes that, and its first barriers aren't those of the whole molecule. Whether a search finds such a form is partly chance, and can make similar precursors' binding differ by over 2 eV. The precursor's carbon has no sink in the model's main runs, so any that stays shuts the face, and limits the growth by assumption. A lack of deposition by the precursor alone, or a window's upper end, is therefore no sign that it's stable. In the other limit, if its carbon can also become graphite with no barrier, which may be too easy, the precursor alone first goes on depositing at 375 °C in rev-vdW-DF2. Only bare C atoms and chains become graphite, so any other fragments can jam the face, and delay that by over 100 K. Each functional takes free Co(iPr-amd)2 at its own lowest spin, with 1 unpaired electron in rev-vdW-DF2, but 3 in r²SCAN+rVV10 and 3 in RPBE. On the face they all began from rev-vdW-DF2's spin, so one that favours another may bind it too weakly, by up to several tenths of an eV. Near or below the simulated amounts of C*, DFT's layers rebuild the face or react, so their saturation is unsure, and a real face may go on reacting."}, {"member": "CoSi(100)", "note": "No temperature can be given in r²SCAN+rVV10 and RPBE. Any metal from the precursor by itself grows at this compound face's rates, though it would soon cover the face, so such growth may be false. As the precursor lands, a ligand already lets go of much of its hold on the metal, so its binding includes that, and its first barriers aren't those of the whole molecule. Whether a search finds such a form is partly chance, and can make similar precursors' binding differ by over 2 eV. The precursor's carbon has no sink in the model's main runs, so any that stays shuts the face, and limits the growth by assumption. A lack of deposition by the precursor alone, or a window's upper end, is therefore no sign that it's stable. In the other limit, if its carbon can also become graphite with no barrier, which may be too easy, the precursor alone first goes on depositing at 100 °C in rev-vdW-DF2. Only bare C atoms and chains become graphite, so any other fragments can jam the face, and delay that by over 100 K. Each functional takes free Co(iPr-amd)2 at its own lowest spin, with 1 unpaired electron in rev-vdW-DF2, but 3 in r²SCAN+rVV10 and 3 in RPBE. On the face they all began from rev-vdW-DF2's spin, so one that favours another may bind it too weakly, by up to several tenths of an eV.", "rev-vdW-DF2": 373.0}, {"member": "CoSi₂(110)", "note": "No temperature can be given in rev-vdW-DF2, r²SCAN+rVV10, optB88-vdW and RPBE. As the precursor lands, a ligand already lets go of much of its hold on the metal, so its binding includes that, and its first barriers aren't those of the whole molecule. Whether a search finds such a form is partly chance, and can make similar precursors' binding differ by over 2 eV. The precursor's carbon has no sink in the model's main runs, so any that stays shuts the face, and limits the growth by assumption. A lack of deposition by the precursor alone, or a window's upper end, is therefore no sign that it's stable. In the other limit, if its carbon can also become graphite with no barrier, which may be too easy, the precursor alone first goes on depositing at 375 °C in rev-vdW-DF2. Only bare C atoms and chains become graphite, so any other fragments can jam the face, and delay that by over 100 K. Each functional takes free Co(iPr-amd)2 at its own lowest spin, with 1 unpaired electron in rev-vdW-DF2, but 3 in r²SCAN+rVV10 and 3 in RPBE. On the face they all began from rev-vdW-DF2's spin, so one that favours another may bind it too weakly, by up to several tenths of an eV."}, {"member": "CoSi₂(111)", "note": "No temperature can be given in RPBE. Any metal from the precursor by itself grows at this compound face's rates, though it would soon cover the face, so such growth may be false. As the precursor lands, a ligand already lets go of much of its hold on the metal, so its binding includes that, and its first barriers aren't those of the whole molecule. Whether a search finds such a form is partly chance, and can make similar precursors' binding differ by over 2 eV. The precursor's carbon has no sink in the model's main runs, so any that stays shuts the face, and limits the growth by assumption. A lack of deposition by the precursor alone, or a window's upper end, is therefore no sign that it's stable. In the other limit, if its carbon can also become graphite with no barrier, which may be too easy, the precursor alone first goes on depositing at 250 °C in rev-vdW-DF2. Only bare C atoms and chains become graphite, so any other fragments can jam the face, and delay that by over 100 K. Each functional takes free Co(iPr-amd)2 at its own lowest spin, with 1 unpaired electron in rev-vdW-DF2, but 3 in r²SCAN+rVV10 and 3 in RPBE. On the face they all began from rev-vdW-DF2's spin, so one that favours another may bind it too weakly, by up to several tenths of an eV. Near or below the simulated amounts of N*, DFT's layers rebuild the face or react, so their saturation is unsure, and a real face may go on reacting.", "rev-vdW-DF2": 523.0, "optB88-vdW": 548.0}]}, {"quantity": "the lowest temperature at which one dose of the precursor by itself leaves a C atom a nm² in broken ligands, in K", "methods_and_checks": ["Our own mean-field simulations of thermal ALD on one face of the film, every 25 °C from 50 to 650 °C, with rate constants from plane-wave DFT: rev-vdW-DF2's structures and vibrations, and each functional's single points. Doses are 10 Pa of the precursor for 2 s and 100 Pa of each co-reactant for 10 s. optB88-vdW is close kin to rev-vdW-DF2, and RPBE has no dispersion, which can give a molecule a false barrier to landing. The model has only the film's own surface and buries free carbon only where a quantity says so, so it can miss the decomposition that ends a real window. It assumes that by-products never return, so that an uphill cycle can run, that a dose of Si or B limits itself, and that just one layer of a compound film can react in a cycle, and mixes freely. It also assumes that H and a co-reactant's own species don't crowd the precursor's, though in DFT's layers they do. Many windows rest on that, so a note gives rev-vdW-DF2's value with shared crowding where it differs. Each cycle has its own list of steps, whose choice can change a carbon-bearing precursor's growth hundreds of times, and decide whether there is any. A full layer can jam, since a step's products need their whole size in it, which can give a false lack of growth. Growth can be very sensitive to those sizes: making one residue 7% smaller cut one cycle's a hundredfold, and giving fragments that differ only in H their own sizes, in place of one, moved some onsets by over 200 K, in several functionals alike. Growth counts as the film's where it's near its composition, the precursor doesn't go on depositing with its residues, and no one foreign solid stays favoured, with over one atom a nm² of its foreign elements on the face, through all the doses (in unlimited growth, the precursor's) of the last cycle, or of most of the last ones where they swing. One usually is after some dose, so a real film may be impure. Growth doesn't count as self-limited where a longer dose of the precursor, or of a co-reactant with Al or Zn, was found to raise the deposit steeply, to several layers. All four functionals put every checked deposition from a halide, a carbonyl or RuO4 too far uphill, by about half of its enthalpy's mean size, so a lack of growth, or etching, may be false even where they agree. This model missed our pass mark against published processes (70% of each outcome right, and temperatures within 50 K, better than guessing their median and 75% in order). So did an earlier version, whose cases guided its changes. It ran at its own doses, on flat faces, and is fitted to no case, but wasn't built blind to any. Growth counted, self-limited or not, at any temperature that the paper tried, unless one foreign solid stayed favoured. The figures are rev-vdW-DF2's. Its new cases are too few for a pass. Of 6 processes that grew the metal, it grew it in 3, but all of those are just old cases with one more dose. In 6 that grew an oxide or a nitride, it grew no metal, but nothing else either. For 7 precursors, its temperatures of decomposition were a mean 219 K from the published ones (42% of the absolute temperature; +162 K with its sign), or 120 K (23%; +40 K) if their carbon can become graphite, against 85 K for guessing their median. Many of the published ones are only upper bounds, and one is disputed. On the old cases, which are no test of the changes, it grew the metal in 19 of the 24 that did (RPBE in 4, and rev-vdW-DF2 in 2 if every adsorbate crowds every other), and wrongly in 3 of the 11 that didn't. It was off by 78 K (16%; +58 K) in 18 lowest reported temperatures of growth, against 47 K for guessing, and by 267 K (50%; +255 K) in 8 of decomposition, or 126 K (24%; +37 K) with graphite, against 86 K. Temperatures outside 50 to 650 °C count as those ends, and without graphite 9 of the 15 precursors didn't decompose below 650 °C. Most of the processes that grew the metal burn the ligands of Ru, Rh or Ir, and none confirms the model's growth from a chloride, or of a silicide or an aluminide. The model also missed our pass mark on published processes for Co, Cu, Ni, Pt, W and four nitrides, with no silicide or aluminide among them. They were listed beforehand, but the model was then changed after runs on closely related cycles, and a few weren't calculated. In rev-vdW-DF2 it grew the metal in 13 of 15 that did (7 if every adsorbate crowds every other, and 4 in RPBE), though two of those were only a Cu precursor's own decomposition. The count stayed at 13 until more of nitrogen's steps were added, which made it 14, but that came after these results had been seen, so the gain is no test. It grew the metal in just 2 of 12 more that had been set aside as poorer tests. It grew a conducting nitride in 2 of 10 that did, and only from 450 °C. Of 28 that gave an oxide, another nitride or nothing, it wrongly grew the conductor in 11 (4 with that crowding), and nothing in 14. With O₂ or O₃ as the only co-reactant, all 12 processes of Co, Cu, Ni and W really gave oxides, but it gave the metal in 7. It was off by a mean 122 K (23% of the absolute temperature; +89 K with its sign) in 11 lowest reported temperatures of growth, most of all on the nitrides, against 79 K for guessing their median. In 11 temperatures of decomposition, many only bounds and none on Cu or Ni, it was off by 264 K (51%; +264 K), or 135 K (26%; +84 K) with graphite, against 66 K. Those figures count as 650 °C the 2 that didn't grow below that, and the 7 that didn't decompose (1 with graphite)."], "members": [{"member": "Co(0001)", "note": "None up to 923 K in RPBE. Perhaps lower in rev-vdW-DF2, r²SCAN+rVV10 and optB88-vdW. As the precursor lands, a ligand already lets go of much of its hold on the metal, so its binding includes that, and its first barriers aren't those of the whole molecule. Whether a search finds such a form is partly chance, and can make similar precursors' binding differ by over 2 eV. The precursor's carbon has no sink in the model's main runs, so any that stays shuts the face, and limits the growth by assumption. A lack of deposition by the precursor alone, or a window's upper end, is therefore no sign that it's stable. In the other limit, if its carbon can also become graphite with no barrier, which may be too easy, the precursor alone first goes on depositing at 375 °C in rev-vdW-DF2. Only bare C atoms and chains become graphite, so any other fragments can jam the face, and delay that by over 100 K. Each functional takes free Co(iPr-amd)2 at its own lowest spin, with 1 unpaired electron in rev-vdW-DF2, but 3 in r²SCAN+rVV10 and 3 in RPBE. On the face they all began from rev-vdW-DF2's spin, so one that favours another may bind it too weakly, by up to several tenths of an eV. Near or below the simulated amounts of C*, DFT's layers rebuild the face or react, so their saturation is unsure, and a real face may go on reacting.", "rev-vdW-DF2": 323.0, "r²SCAN+rVV10": 323.0, "optB88-vdW": 323.0}, {"member": "CoSi(100)", "note": "None up to 923 K in RPBE. Perhaps lower in rev-vdW-DF2, r²SCAN+rVV10 and optB88-vdW. Any metal from the precursor by itself grows at this compound face's rates, though it would soon cover the face, so such growth may be false. As the precursor lands, a ligand already lets go of much of its hold on the metal, so its binding includes that, and its first barriers aren't those of the whole molecule. Whether a search finds such a form is partly chance, and can make similar precursors' binding differ by over 2 eV. The precursor's carbon has no sink in the model's main runs, so any that stays shuts the face, and limits the growth by assumption. A lack of deposition by the precursor alone, or a window's upper end, is therefore no sign that it's stable. In the other limit, if its carbon can also become graphite with no barrier, which may be too easy, the precursor alone first goes on depositing at 100 °C in rev-vdW-DF2. Only bare C atoms and chains become graphite, so any other fragments can jam the face, and delay that by over 100 K. Each functional takes free Co(iPr-amd)2 at its own lowest spin, with 1 unpaired electron in rev-vdW-DF2, but 3 in r²SCAN+rVV10 and 3 in RPBE. On the face they all began from rev-vdW-DF2's spin, so one that favours another may bind it too weakly, by up to several tenths of an eV.", "rev-vdW-DF2": 323.0, "r²SCAN+rVV10": 323.0, "optB88-vdW": 323.0}, {"member": "CoSi₂(110)", "note": "None up to 923 K in RPBE. Perhaps lower in rev-vdW-DF2, r²SCAN+rVV10 and optB88-vdW. As the precursor lands, a ligand already lets go of much of its hold on the metal, so its binding includes that, and its first barriers aren't those of the whole molecule. Whether a search finds such a form is partly chance, and can make similar precursors' binding differ by over 2 eV. The precursor's carbon has no sink in the model's main runs, so any that stays shuts the face, and limits the growth by assumption. A lack of deposition by the precursor alone, or a window's upper end, is therefore no sign that it's stable. In the other limit, if its carbon can also become graphite with no barrier, which may be too easy, the precursor alone first goes on depositing at 375 °C in rev-vdW-DF2. Only bare C atoms and chains become graphite, so any other fragments can jam the face, and delay that by over 100 K. Each functional takes free Co(iPr-amd)2 at its own lowest spin, with 1 unpaired electron in rev-vdW-DF2, but 3 in r²SCAN+rVV10 and 3 in RPBE. On the face they all began from rev-vdW-DF2's spin, so one that favours another may bind it too weakly, by up to several tenths of an eV.", "rev-vdW-DF2": 323.0, "r²SCAN+rVV10": 323.0, "optB88-vdW": 323.0}, {"member": "CoSi₂(111)", "note": "None up to 923 K in RPBE. Perhaps lower in rev-vdW-DF2, r²SCAN+rVV10 and optB88-vdW. Any metal from the precursor by itself grows at this compound face's rates, though it would soon cover the face, so such growth may be false. As the precursor lands, a ligand already lets go of much of its hold on the metal, so its binding includes that, and its first barriers aren't those of the whole molecule. Whether a search finds such a form is partly chance, and can make similar precursors' binding differ by over 2 eV. The precursor's carbon has no sink in the model's main runs, so any that stays shuts the face, and limits the growth by assumption. A lack of deposition by the precursor alone, or a window's upper end, is therefore no sign that it's stable. In the other limit, if its carbon can also become graphite with no barrier, which may be too easy, the precursor alone first goes on depositing at 250 °C in rev-vdW-DF2. Only bare C atoms and chains become graphite, so any other fragments can jam the face, and delay that by over 100 K. Each functional takes free Co(iPr-amd)2 at its own lowest spin, with 1 unpaired electron in rev-vdW-DF2, but 3 in r²SCAN+rVV10 and 3 in RPBE. On the face they all began from rev-vdW-DF2's spin, so one that favours another may bind it too weakly, by up to several tenths of an eV. Near or below the simulated amounts of N*, DFT's layers rebuild the face or react, so their saturation is unsure, and a real face may go on reacting.", "rev-vdW-DF2": 323.0, "r²SCAN+rVV10": 323.0, "optB88-vdW": 323.0}], "agreement": {"margin": 25.0, "all methods": {"on_each_member's_sign": {"agree": 4, "disagree": 0}, "on_each_pair's_order": {"agree": 0, "disagree": 0, "too_close_to_tell": 6}}, "r²SCAN+rVV10 against rev-vdW-DF2": {"on_each_member's_sign": {"agree": 4, "disagree": 0}, "on_each_pair's_order": {"agree": 0, "disagree": 0, "too_close_to_tell": 6}, "mean_difference": 0.0, "mean_absolute_difference_as_percent_of_the_mean_size": 0.0, "mean_absolute_difference_in_changes_between_members_as_percent_of_their_mean_size": null}, "optB88-vdW against rev-vdW-DF2": {"on_each_member's_sign": {"agree": 4, "disagree": 0}, "on_each_pair's_order": {"agree": 0, "disagree": 0, "too_close_to_tell": 6}, "mean_difference": 0.0, "mean_absolute_difference_as_percent_of_the_mean_size": 0.0, "mean_absolute_difference_in_changes_between_members_as_percent_of_their_mean_size": null}}}, {"quantity": "the lowest temperature at which the precursor by itself goes on depositing if its carbon can also become graphite with no barrier, in K", "methods_and_checks": ["Our own mean-field simulations of thermal ALD on one face of the film, every 25 °C from 50 to 650 °C, with rate constants from plane-wave DFT: rev-vdW-DF2's structures and vibrations, and each functional's single points. Doses are 10 Pa of the precursor for 2 s and 100 Pa of each co-reactant for 10 s. optB88-vdW is close kin to rev-vdW-DF2, and RPBE has no dispersion, which can give a molecule a false barrier to landing. The model has only the film's own surface and buries free carbon only where a quantity says so, so it can miss the decomposition that ends a real window. It assumes that by-products never return, so that an uphill cycle can run, that a dose of Si or B limits itself, and that just one layer of a compound film can react in a cycle, and mixes freely. It also assumes that H and a co-reactant's own species don't crowd the precursor's, though in DFT's layers they do. Many windows rest on that, so a note gives rev-vdW-DF2's value with shared crowding where it differs. Each cycle has its own list of steps, whose choice can change a carbon-bearing precursor's growth hundreds of times, and decide whether there is any. A full layer can jam, since a step's products need their whole size in it, which can give a false lack of growth. Growth can be very sensitive to those sizes: making one residue 7% smaller cut one cycle's a hundredfold, and giving fragments that differ only in H their own sizes, in place of one, moved some onsets by over 200 K, in several functionals alike. Growth counts as the film's where it's near its composition, the precursor doesn't go on depositing with its residues, and no one foreign solid stays favoured, with over one atom a nm² of its foreign elements on the face, through all the doses (in unlimited growth, the precursor's) of the last cycle, or of most of the last ones where they swing. One usually is after some dose, so a real film may be impure. Growth doesn't count as self-limited where a longer dose of the precursor, or of a co-reactant with Al or Zn, was found to raise the deposit steeply, to several layers. All four functionals put every checked deposition from a halide, a carbonyl or RuO4 too far uphill, by about half of its enthalpy's mean size, so a lack of growth, or etching, may be false even where they agree. This model missed our pass mark against published processes (70% of each outcome right, and temperatures within 50 K, better than guessing their median and 75% in order). So did an earlier version, whose cases guided its changes. It ran at its own doses, on flat faces, and is fitted to no case, but wasn't built blind to any. Growth counted, self-limited or not, at any temperature that the paper tried, unless one foreign solid stayed favoured. The figures are rev-vdW-DF2's. Its new cases are too few for a pass. Of 6 processes that grew the metal, it grew it in 3, but all of those are just old cases with one more dose. In 6 that grew an oxide or a nitride, it grew no metal, but nothing else either. For 7 precursors, its temperatures of decomposition were a mean 219 K from the published ones (42% of the absolute temperature; +162 K with its sign), or 120 K (23%; +40 K) if their carbon can become graphite, against 85 K for guessing their median. Many of the published ones are only upper bounds, and one is disputed. On the old cases, which are no test of the changes, it grew the metal in 19 of the 24 that did (RPBE in 4, and rev-vdW-DF2 in 2 if every adsorbate crowds every other), and wrongly in 3 of the 11 that didn't. It was off by 78 K (16%; +58 K) in 18 lowest reported temperatures of growth, against 47 K for guessing, and by 267 K (50%; +255 K) in 8 of decomposition, or 126 K (24%; +37 K) with graphite, against 86 K. Temperatures outside 50 to 650 °C count as those ends, and without graphite 9 of the 15 precursors didn't decompose below 650 °C. Most of the processes that grew the metal burn the ligands of Ru, Rh or Ir, and none confirms the model's growth from a chloride, or of a silicide or an aluminide. The model also missed our pass mark on published processes for Co, Cu, Ni, Pt, W and four nitrides, with no silicide or aluminide among them. They were listed beforehand, but the model was then changed after runs on closely related cycles, and a few weren't calculated. In rev-vdW-DF2 it grew the metal in 13 of 15 that did (7 if every adsorbate crowds every other, and 4 in RPBE), though two of those were only a Cu precursor's own decomposition. The count stayed at 13 until more of nitrogen's steps were added, which made it 14, but that came after these results had been seen, so the gain is no test. It grew the metal in just 2 of 12 more that had been set aside as poorer tests. It grew a conducting nitride in 2 of 10 that did, and only from 450 °C. Of 28 that gave an oxide, another nitride or nothing, it wrongly grew the conductor in 11 (4 with that crowding), and nothing in 14. With O₂ or O₃ as the only co-reactant, all 12 processes of Co, Cu, Ni and W really gave oxides, but it gave the metal in 7. It was off by a mean 122 K (23% of the absolute temperature; +89 K with its sign) in 11 lowest reported temperatures of growth, most of all on the nitrides, against 79 K for guessing their median. In 11 temperatures of decomposition, many only bounds and none on Cu or Ni, it was off by 264 K (51%; +264 K), or 135 K (26%; +84 K) with graphite, against 66 K. Those figures count as 650 °C the 2 that didn't grow below that, and the 7 that didn't decompose (1 with graphite)."], "members": [{"member": "Co(0001)", "note": "No temperature can be given in RPBE. As the precursor lands, a ligand already lets go of much of its hold on the metal, so its binding includes that, and its first barriers aren't those of the whole molecule. Whether a search finds such a form is partly chance, and can make similar precursors' binding differ by over 2 eV. The precursor's carbon has no sink in the model's main runs, so any that stays shuts the face, and limits the growth by assumption. A lack of deposition by the precursor alone, or a window's upper end, is therefore no sign that it's stable. In the other limit, if its carbon can also become graphite with no barrier, which may be too easy, the precursor alone first goes on depositing at 375 °C in rev-vdW-DF2. Only bare C atoms and chains become graphite, so any other fragments can jam the face, and delay that by over 100 K. Each functional takes free Co(iPr-amd)2 at its own lowest spin, with 1 unpaired electron in rev-vdW-DF2, but 3 in r²SCAN+rVV10 and 3 in RPBE. On the face they all began from rev-vdW-DF2's spin, so one that favours another may bind it too weakly, by up to several tenths of an eV. Near or below the simulated amounts of C*, DFT's layers rebuild the face or react, so their saturation is unsure, and a real face may go on reacting.", "rev-vdW-DF2": 648.0, "r²SCAN+rVV10": 473.0, "optB88-vdW": 648.0}, {"member": "CoSi(100)", "note": "No temperature can be given in RPBE. Any metal from the precursor by itself grows at this compound face's rates, though it would soon cover the face, so such growth may be false. As the precursor lands, a ligand already lets go of much of its hold on the metal, so its binding includes that, and its first barriers aren't those of the whole molecule. Whether a search finds such a form is partly chance, and can make similar precursors' binding differ by over 2 eV. The precursor's carbon has no sink in the model's main runs, so any that stays shuts the face, and limits the growth by assumption. A lack of deposition by the precursor alone, or a window's upper end, is therefore no sign that it's stable. In the other limit, if its carbon can also become graphite with no barrier, which may be too easy, the precursor alone first goes on depositing at 100 °C in rev-vdW-DF2. Only bare C atoms and chains become graphite, so any other fragments can jam the face, and delay that by over 100 K. Each functional takes free Co(iPr-amd)2 at its own lowest spin, with 1 unpaired electron in rev-vdW-DF2, but 3 in r²SCAN+rVV10 and 3 in RPBE. On the face they all began from rev-vdW-DF2's spin, so one that favours another may bind it too weakly, by up to several tenths of an eV.", "rev-vdW-DF2": 373.0}, {"member": "CoSi₂(110)", "note": "No temperature can be given in RPBE. With shared crowding, none. As the precursor lands, a ligand already lets go of much of its hold on the metal, so its binding includes that, and its first barriers aren't those of the whole molecule. Whether a search finds such a form is partly chance, and can make similar precursors' binding differ by over 2 eV. The precursor's carbon has no sink in the model's main runs, so any that stays shuts the face, and limits the growth by assumption. A lack of deposition by the precursor alone, or a window's upper end, is therefore no sign that it's stable. In the other limit, if its carbon can also become graphite with no barrier, which may be too easy, the precursor alone first goes on depositing at 375 °C in rev-vdW-DF2. Only bare C atoms and chains become graphite, so any other fragments can jam the face, and delay that by over 100 K. Each functional takes free Co(iPr-amd)2 at its own lowest spin, with 1 unpaired electron in rev-vdW-DF2, but 3 in r²SCAN+rVV10 and 3 in RPBE. On the face they all began from rev-vdW-DF2's spin, so one that favours another may bind it too weakly, by up to several tenths of an eV.", "rev-vdW-DF2": 648.0, "r²SCAN+rVV10": 698.0}, {"member": "CoSi₂(111)", "note": "No temperature can be given in RPBE. Any metal from the precursor by itself grows at this compound face's rates, though it would soon cover the face, so such growth may be false. As the precursor lands, a ligand already lets go of much of its hold on the metal, so its binding includes that, and its first barriers aren't those of the whole molecule. Whether a search finds such a form is partly chance, and can make similar precursors' binding differ by over 2 eV. The precursor's carbon has no sink in the model's main runs, so any that stays shuts the face, and limits the growth by assumption. A lack of deposition by the precursor alone, or a window's upper end, is therefore no sign that it's stable. In the other limit, if its carbon can also become graphite with no barrier, which may be too easy, the precursor alone first goes on depositing at 250 °C in rev-vdW-DF2. Only bare C atoms and chains become graphite, so any other fragments can jam the face, and delay that by over 100 K. Each functional takes free Co(iPr-amd)2 at its own lowest spin, with 1 unpaired electron in rev-vdW-DF2, but 3 in r²SCAN+rVV10 and 3 in RPBE. On the face they all began from rev-vdW-DF2's spin, so one that favours another may bind it too weakly, by up to several tenths of an eV. Near or below the simulated amounts of N*, DFT's layers rebuild the face or react, so their saturation is unsure, and a real face may go on reacting.", "rev-vdW-DF2": 523.0, "optB88-vdW": 548.0}]}, {"quantity": "the width of the film's window of self-limited growth up to 400 °C, in K (25 for each temperature in it)", "methods_and_checks": ["Our own mean-field simulations of thermal ALD on one face of the film, every 25 °C from 50 to 650 °C, with rate constants from plane-wave DFT: rev-vdW-DF2's structures and vibrations, and each functional's single points. Doses are 10 Pa of the precursor for 2 s and 100 Pa of each co-reactant for 10 s. optB88-vdW is close kin to rev-vdW-DF2, and RPBE has no dispersion, which can give a molecule a false barrier to landing. The model has only the film's own surface and buries free carbon only where a quantity says so, so it can miss the decomposition that ends a real window. It assumes that by-products never return, so that an uphill cycle can run, that a dose of Si or B limits itself, and that just one layer of a compound film can react in a cycle, and mixes freely. It also assumes that H and a co-reactant's own species don't crowd the precursor's, though in DFT's layers they do. Many windows rest on that, so a note gives rev-vdW-DF2's value with shared crowding where it differs. Each cycle has its own list of steps, whose choice can change a carbon-bearing precursor's growth hundreds of times, and decide whether there is any. A full layer can jam, since a step's products need their whole size in it, which can give a false lack of growth. Growth can be very sensitive to those sizes: making one residue 7% smaller cut one cycle's a hundredfold, and giving fragments that differ only in H their own sizes, in place of one, moved some onsets by over 200 K, in several functionals alike. Growth counts as the film's where it's near its composition, the precursor doesn't go on depositing with its residues, and no one foreign solid stays favoured, with over one atom a nm² of its foreign elements on the face, through all the doses (in unlimited growth, the precursor's) of the last cycle, or of most of the last ones where they swing. One usually is after some dose, so a real film may be impure. Growth doesn't count as self-limited where a longer dose of the precursor, or of a co-reactant with Al or Zn, was found to raise the deposit steeply, to several layers. All four functionals put every checked deposition from a halide, a carbonyl or RuO4 too far uphill, by about half of its enthalpy's mean size, so a lack of growth, or etching, may be false even where they agree. This model missed our pass mark against published processes (70% of each outcome right, and temperatures within 50 K, better than guessing their median and 75% in order). So did an earlier version, whose cases guided its changes. It ran at its own doses, on flat faces, and is fitted to no case, but wasn't built blind to any. Growth counted, self-limited or not, at any temperature that the paper tried, unless one foreign solid stayed favoured. The figures are rev-vdW-DF2's. Its new cases are too few for a pass. Of 6 processes that grew the metal, it grew it in 3, but all of those are just old cases with one more dose. In 6 that grew an oxide or a nitride, it grew no metal, but nothing else either. For 7 precursors, its temperatures of decomposition were a mean 219 K from the published ones (42% of the absolute temperature; +162 K with its sign), or 120 K (23%; +40 K) if their carbon can become graphite, against 85 K for guessing their median. Many of the published ones are only upper bounds, and one is disputed. On the old cases, which are no test of the changes, it grew the metal in 19 of the 24 that did (RPBE in 4, and rev-vdW-DF2 in 2 if every adsorbate crowds every other), and wrongly in 3 of the 11 that didn't. It was off by 78 K (16%; +58 K) in 18 lowest reported temperatures of growth, against 47 K for guessing, and by 267 K (50%; +255 K) in 8 of decomposition, or 126 K (24%; +37 K) with graphite, against 86 K. Temperatures outside 50 to 650 °C count as those ends, and without graphite 9 of the 15 precursors didn't decompose below 650 °C. Most of the processes that grew the metal burn the ligands of Ru, Rh or Ir, and none confirms the model's growth from a chloride, or of a silicide or an aluminide. The model also missed our pass mark on published processes for Co, Cu, Ni, Pt, W and four nitrides, with no silicide or aluminide among them. They were listed beforehand, but the model was then changed after runs on closely related cycles, and a few weren't calculated. In rev-vdW-DF2 it grew the metal in 13 of 15 that did (7 if every adsorbate crowds every other, and 4 in RPBE), though two of those were only a Cu precursor's own decomposition. The count stayed at 13 until more of nitrogen's steps were added, which made it 14, but that came after these results had been seen, so the gain is no test. It grew the metal in just 2 of 12 more that had been set aside as poorer tests. It grew a conducting nitride in 2 of 10 that did, and only from 450 °C. Of 28 that gave an oxide, another nitride or nothing, it wrongly grew the conductor in 11 (4 with that crowding), and nothing in 14. With O₂ or O₃ as the only co-reactant, all 12 processes of Co, Cu, Ni and W really gave oxides, but it gave the metal in 7. It was off by a mean 122 K (23% of the absolute temperature; +89 K with its sign) in 11 lowest reported temperatures of growth, most of all on the nitrides, against 79 K for guessing their median. In 11 temperatures of decomposition, many only bounds and none on Cu or Ni, it was off by 264 K (51%; +264 K), or 135 K (26%; +84 K) with graphite, against 66 K. Those figures count as 650 °C the 2 that didn't grow below that, and the 7 that didn't decompose (1 with graphite)."], "members": [{"member": "Co(0001)", "note": "As the precursor lands, a ligand already lets go of much of its hold on the metal, so its binding includes that, and its first barriers aren't those of the whole molecule. Whether a search finds such a form is partly chance, and can make similar precursors' binding differ by over 2 eV. The precursor's carbon has no sink in the model's main runs, so any that stays shuts the face, and limits the growth by assumption. A lack of deposition by the precursor alone, or a window's upper end, is therefore no sign that it's stable. In the other limit, if its carbon can also become graphite with no barrier, which may be too easy, the precursor alone first goes on depositing at 375 °C in rev-vdW-DF2. Only bare C atoms and chains become graphite, so any other fragments can jam the face, and delay that by over 100 K. Each functional takes free Co(iPr-amd)2 at its own lowest spin, with 1 unpaired electron in rev-vdW-DF2, but 3 in r²SCAN+rVV10 and 3 in RPBE. On the face they all began from rev-vdW-DF2's spin, so one that favours another may bind it too weakly, by up to several tenths of an eV. Near or below the simulated amounts of C*, DFT's layers rebuild the face or react, so their saturation is unsure, and a real face may go on reacting.", "rev-vdW-DF2": 0.0, "r²SCAN+rVV10": 0.0, "optB88-vdW": 0.0, "RPBE": 0.0}, {"member": "CoSi(100)", "note": "Any metal from the precursor by itself grows at this compound face's rates, though it would soon cover the face, so such growth may be false. As the precursor lands, a ligand already lets go of much of its hold on the metal, so its binding includes that, and its first barriers aren't those of the whole molecule. Whether a search finds such a form is partly chance, and can make similar precursors' binding differ by over 2 eV. The precursor's carbon has no sink in the model's main runs, so any that stays shuts the face, and limits the growth by assumption. A lack of deposition by the precursor alone, or a window's upper end, is therefore no sign that it's stable. In the other limit, if its carbon can also become graphite with no barrier, which may be too easy, the precursor alone first goes on depositing at 100 °C in rev-vdW-DF2. Only bare C atoms and chains become graphite, so any other fragments can jam the face, and delay that by over 100 K. Each functional takes free Co(iPr-amd)2 at its own lowest spin, with 1 unpaired electron in rev-vdW-DF2, but 3 in r²SCAN+rVV10 and 3 in RPBE. On the face they all began from rev-vdW-DF2's spin, so one that favours another may bind it too weakly, by up to several tenths of an eV.", "rev-vdW-DF2": 0.0, "r²SCAN+rVV10": 0.0, "optB88-vdW": 0.0, "RPBE": 0.0}, {"member": "CoSi₂(110)", "note": "As the precursor lands, a ligand already lets go of much of its hold on the metal, so its binding includes that, and its first barriers aren't those of the whole molecule. Whether a search finds such a form is partly chance, and can make similar precursors' binding differ by over 2 eV. The precursor's carbon has no sink in the model's main runs, so any that stays shuts the face, and limits the growth by assumption. A lack of deposition by the precursor alone, or a window's upper end, is therefore no sign that it's stable. In the other limit, if its carbon can also become graphite with no barrier, which may be too easy, the precursor alone first goes on depositing at 375 °C in rev-vdW-DF2. Only bare C atoms and chains become graphite, so any other fragments can jam the face, and delay that by over 100 K. Each functional takes free Co(iPr-amd)2 at its own lowest spin, with 1 unpaired electron in rev-vdW-DF2, but 3 in r²SCAN+rVV10 and 3 in RPBE. On the face they all began from rev-vdW-DF2's spin, so one that favours another may bind it too weakly, by up to several tenths of an eV.", "rev-vdW-DF2": 0.0, "r²SCAN+rVV10": 0.0, "optB88-vdW": 0.0, "RPBE": 0.0}, {"member": "CoSi₂(111)", "note": "Any metal from the precursor by itself grows at this compound face's rates, though it would soon cover the face, so such growth may be false. As the precursor lands, a ligand already lets go of much of its hold on the metal, so its binding includes that, and its first barriers aren't those of the whole molecule. Whether a search finds such a form is partly chance, and can make similar precursors' binding differ by over 2 eV. The precursor's carbon has no sink in the model's main runs, so any that stays shuts the face, and limits the growth by assumption. A lack of deposition by the precursor alone, or a window's upper end, is therefore no sign that it's stable. In the other limit, if its carbon can also become graphite with no barrier, which may be too easy, the precursor alone first goes on depositing at 250 °C in rev-vdW-DF2. Only bare C atoms and chains become graphite, so any other fragments can jam the face, and delay that by over 100 K. Each functional takes free Co(iPr-amd)2 at its own lowest spin, with 1 unpaired electron in rev-vdW-DF2, but 3 in r²SCAN+rVV10 and 3 in RPBE. On the face they all began from rev-vdW-DF2's spin, so one that favours another may bind it too weakly, by up to several tenths of an eV. Growth counts as self-limited at 350 to 375 °C in rev-vdW-DF2; 350 °C in optB88-vdW, though it's unlimited at a lower temperature. Only thresholds tell the two apart, so it may still rise in step with the dose. Near or below the simulated amounts of N*, DFT's layers rebuild the face or react, so their saturation is unsure, and a real face may go on reacting.", "rev-vdW-DF2": 0.0, "r²SCAN+rVV10": 0.0, "optB88-vdW": 0.0, "RPBE": 0.0}], "agreement": {"margin": 25.0, "all methods but RPBE": {"on_each_member's_sign": {"agree": 0, "disagree": 0, "too_close_to_tell": 4}, "on_each_pair's_order": {"agree": 0, "disagree": 0, "too_close_to_tell": 6}}, "all methods": {"on_each_member's_sign": {"agree": 0, "disagree": 0, "too_close_to_tell": 4}, "on_each_pair's_order": {"agree": 0, "disagree": 0, "too_close_to_tell": 6}}, "r²SCAN+rVV10 against rev-vdW-DF2": {"on_each_member's_sign": {"agree": 0, "disagree": 0, "too_close_to_tell": 4}, "on_each_pair's_order": {"agree": 0, "disagree": 0, "too_close_to_tell": 6}, "mean_difference": 0.0, "mean_absolute_difference_as_percent_of_the_mean_size": null, "mean_absolute_difference_in_changes_between_members_as_percent_of_their_mean_size": null}, "optB88-vdW against rev-vdW-DF2": {"on_each_member's_sign": {"agree": 0, "disagree": 0, "too_close_to_tell": 4}, "on_each_pair's_order": {"agree": 0, "disagree": 0, "too_close_to_tell": 6}, "mean_difference": 0.0, "mean_absolute_difference_as_percent_of_the_mean_size": null, "mean_absolute_difference_in_changes_between_members_as_percent_of_their_mean_size": null}, "RPBE against rev-vdW-DF2": {"on_each_member's_sign": {"agree": 0, "disagree": 0, "too_close_to_tell": 4}, "on_each_pair's_order": {"agree": 0, "disagree": 0, "too_close_to_tell": 6}, "mean_difference": 0.0, "mean_absolute_difference_as_percent_of_the_mean_size": null, "mean_absolute_difference_in_changes_between_members_as_percent_of_their_mean_size": null}}}]}